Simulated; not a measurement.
{"material": "R-3m B(10-11) on F-43m InAs(111)A", "family": "junctions of semiconductors and insulators", "design": {"substrate": "InAs", "film": "B", "fit": 1}, "method": "One abrupt interface between two stoichiometric slabs in vacuum, at 0 K, with the film strained to the substrate. Indices are on the axes of each space group's standard setting. Each crystal was relaxed beforehand in r²SCAN+rVV10 in VASP. The learned potential PET-MAD ranked its faces and endings, and with D3 chose the arrangement, and but for magnetic metals and some other magnets set the film's thinning and inner displacements and each slab's far face, which DFT holds as they are. r²SCAN+rVV10 in our DFT code (PAW, 480 eV, dipole correction) relaxed up to 6 Å on each side of the interface, and the same atoms of each slab alone, for up to three pairs of endings. The values are those of the pair with the highest work of separation less the cost of its two cuts, which is the potential's less what the bare slabs gain in DFT. Band edges are those of the unstrained bulk crystals in HSE06, plus any spin–orbit shift from r²SCAN in VASP, lined up by the atoms' potentials in each slab's middle, and followed to the interface along any field there.", "check_against_measurements": {"summary": "The valence offsets were compared with published measurements on 103 pairs, whatever face was measured, and the conduction offsets on 40, many of them derived from measured gaps. They were 0.91 and 0.93 eV off (root mean square). Half of the valence offsets were within 0.38 eV, but 19 missed by over 1 eV, and the worst by 3.9 eV. Sorted afterwards, those with a face that is said to be made neutral by a partly filled plane, or with a warning of a field, did no better than predicting no change, and those with a gap of over 6 eV were about 1.2 eV off. The work and the dipole are unchecked. About a fifth of the library was added after this comparison: most of its magnets, ordered alloys and semimetals, every crystal of over 24 atoms, and those with Pr, Nd or a noble gas.", "properties": {"valence offset": {"bar": "missed, with a mean error in a change of 0.92 eV, against a bar of 0.35 and 1.76 for predicting no change", "least_change_taken_as_resolved": "0.95 eV"}, "conduction offset": {"bar": "missed, with a mean error in a change of 0.70 eV, against a bar of 0.35 and 1.42 for predicting no change", "least_change_taken_as_resolved": "0.95 eV"}}}, "known_limit": "Our DFT code often warns that a k-mesh, which is shifted off Γ, lacks the crystal's symmetry. For 107 bulk crystals with that warning, the HSE06 gaps were within 0.1 eV of VASP's. Its effect on the slabs is untested.", "warnings": ["Nothing tests how far the two crystals would react in time, or whether this interface could be grown. Other faces, endings or oxygen contents can give very different values."], "caution": "Some of these results are doubtful; see the notes after them.", "substrate": {"formula": "InAs", "space_group": "F-43m", "lattice_lengths_A": [6.088, 6.088, 6.088], "face": "(111)A", "cells_in_the_ending": 4, "outer_planes_before_relaxing": "In₃, As₄ at 0.9 Å", "on_the_relaxed_bare_face": "each element's outermost atom lies at a depth of 0.0 Å for In and 0.1 Å for As", "hse06_gap_eV": 0.29, "r2scan_rvv10_gap_without_spin_orbit_coupling_eV": 0.12, "spin_orbit_coupling_included": true, "bare_ionisation_energy_eV": 4.5, "bare_electron_affinity_eV": 4.21}, "film": {"formula": "B", "space_group": "R-3m", "lattice_lengths_A": [4.896, 4.896, 12.508], "face": "(10-11)", "cells_in_the_ending": 1, "outer_planes_before_relaxing": "B₂, B₂ at 0.6 Å, B₄ at 1.5 Å, B₂ at 2.4 Å", "note": "The lattice lengths are the unstrained crystal's, and the bare levels the strained film's.", "hse06_gap_eV": 2.05, "r2scan_rvv10_gap_without_spin_orbit_coupling_eV": 1.59, "spin_orbit_coupling_included": false, "bare_ionisation_energy_eV": 5.28, "bare_electron_affinity_eV": 3.23}, "fit": "3 cells of B(10-11) on 4 of InAs(111)A, with [1-321] along [10-1], in 64.2 Å² and 200 atoms; the film is strained by +1.5% and −2.2% in the plane and +0.2% along its normal", "values": {"valence_offset_eV": 0.28, "conduction_offset_eV": 2.04, "work_of_separation_J_per_m2": 2.09, "shortest_distance_across_A": 2.06, "interface_dipole_eV": 1.06, "alignment": "staggered (type II), with the lower conduction edge in InAs and the higher valence edge in B"}, "standard_errors": {"work_of_separation_J_per_m2": 0.06, "valence_offset_eV": 0.2, "conduction_offset_eV": 0.2, "interface_dipole_eV": 0.41, "shortest_distance_across_A": 0.01}, "definitions": {"valence_offset_eV": "The film's valence edge less the substrate's.", "conduction_offset_eV": "The film's conduction edge less the substrate's.", "work_of_separation_J_per_m2": "The energy to part the interface into two relaxed slabs, with the film still strained.", "shortest_distance_across_A": "The shortest distance between an atom of the substrate and one of the film.", "interface_dipole_eV": "How far joining raises the film's levels against the substrate's, from where a common vacuum level puts them.", "standard_errors": "Rough allowances for tied endings, a field in a slab, charge in r²SCAN's bands or a semimetal's gap on the k-mesh. They aren't statistical, and leave out the method's own error."}, "search": ["the learned potential PET-MAD, with D3's dispersion, relaxed 32 placings of 2 pairs of endings, and has a work of separation of 2.14 J/m² for this one", "InAs(111)A is made neutral by a partly filled outer plane, and ends, before relaxing and in 4 cells of its face, in In₃, As₄ at 0.9 Å", "B ends, before relaxing and in one cell of its face, in B₂, B₂ at 0.6 Å, B₄ at 1.5 Å, B₂ at 2.4 Å"], "other_endings": ["in the same DFT with InAs ending in As, In₄ at 2.6 Å, which ranks 0.03 J/m² behind: valence offset +0.28 eV, conduction offset +2.04 eV, dipole +0.34 eV and work of separation 2.21 J/m², with a bare ionisation energy of 5.23 eV for InAs and B–As nearest across (its joined cell's furthest atom, of As, moved 2.37 Å; less sure, for a field in a slab, charge in r²SCAN's own bands, states deep in a bare slab's gap, a rearranged joined cell and a rearranged bare slab)", "another pair of endings ties with the first, in this ranking or in the potential's alone, so its values could have come first"], "bonding": "shortest distance across 2.06 Å (B–As, the film's atom first); contacts within 1.17 times their covalent radii and 0.7 Å of both atoms' shortest: B–As 7.8 per nm² at 2.06–2.24 Å, B–In 6.2 per nm² at 2.31–2.58 Å", "structure": {"cell_A": [[8.609, 0.0, 0.0], [-4.305, 7.456, 0.0], [0.0, 0.0, 53.76]], "symbols": "In As As As As In In In In As As As As In In In In As As As As In In In In As As As As In In In In As As As As In In In In As As As As In In In In As As As As In In In B B B B B B B B B B B B B B B B B B B B B B B B B B B B B B B B B B B B B B B B B B B B B B B B B B B B B B B B B B B B B B B B B B B B B B B B B B B B B B B B B B B B B B B B B B B B B B B B B B B B B B B B B B B B B B B B B B B B B B B B B B B B B B B B B B B B B B B B B B B B B B B B", "substrate_atoms": 56, "positions_from_the_learned_potential_A": [[0.0, 7.45, 7.38], [2.04, 6.27, 8.88], [4.3, 2.35, 8.89], [-2.03, 6.27, 8.89], [-0.0, 2.48, 8.41], [0.0, 0.14, 9.58], [-2.02, 3.65, 9.58], [0.01, 7.45, 10.23], [2.02, 3.65, 9.58], [4.31, 7.45, 12.28], [6.46, 3.73, 12.28], [4.3, 0.0, 12.71], [2.16, 3.73, 12.28], [2.15, 1.24, 13.24], [-0.0, 4.97, 13.24], [6.46, 1.24, 13.24], [4.3, 4.97, 13.24], [2.15, 1.24, 15.88], [-0.0, 4.97, 15.88], [6.46, 1.24, 15.88], [4.3, 4.97, 15.88], [4.3, 2.49, 16.76], [2.15, 6.21, 16.76], [0.0, 2.49, 16.76], [-2.15, 6.21, 16.76], [4.3, 2.49, 19.39], [2.15, 6.21, 19.39], [0.0, 2.49, 19.39], [-2.15, 6.21, 19.39], [-2.15, 3.73, 20.27], [4.3, 7.46, 20.27], [2.15, 3.73, 20.27], [-0.0, 7.46, 20.27], [-2.15, 3.73, 22.91], [4.3, 7.46, 22.91], [2.15, 3.73, 22.91], [-0.0, 7.46, 22.91], [0.0, 4.97, 23.79], [2.15, 1.24, 23.79], [4.3, 4.97, 23.79], [6.46, 1.24, 23.79], [0.12, 5.08, 26.48], [2.18, 1.15, 26.47], [4.32, 4.71, 26.39], [6.41, 1.37, 26.41], [2.45, 6.34, 27.12], [4.26, 2.27, 27.77], [-2.22, 6.06, 27.27], [0.04, 2.53, 27.1], [0.21, 7.4, 29.69], [3.42, 3.52, 30.2], [2.65, 7.39, 29.73], [-0.21, 1.96, 29.77], [-2.48, 4.37, 29.76], [-2.8, 7.41, 29.9], [0.86, 4.72, 29.77], [3.7, 0.7, 46.38], [2.91, 2.08, 46.32], [1.94, 0.6, 45.93], [-3.94, 7.15, 45.93], [-1.05, 7.15, 45.08], [4.8, 0.58, 45.08], [7.67, 0.56, 44.99], [1.84, 2.16, 45.0], [-4.02, 7.04, 44.14], [2.07, 0.62, 44.14], [3.79, 0.55, 43.66], [2.91, 2.08, 43.56], [0.94, 0.53, 42.54], [0.05, 2.07, 42.43], [7.86, 0.53, 41.95], [1.78, 1.99, 41.96], [-3.82, 7.04, 41.11], [1.99, 0.45, 41.11], [4.88, 0.42, 41.02], [-0.94, 7.01, 41.02], [1.8, 1.96, 40.18], [7.89, 0.5, 40.18], [1.0, 0.42, 39.68], [0.12, 1.95, 39.58], [2.43, 2.93, 38.54], [-2.77, 6.95, 38.43], [5.05, 0.44, 37.93], [-1.04, 6.87, 37.93], [1.97, 1.97, 37.09], [7.78, 0.36, 37.09], [2.06, 0.33, 37.0], [-3.76, 6.92, 37.0], [-1.02, 6.84, 36.16], [5.07, 0.41, 36.16], [2.49, 2.81, 35.69], [-2.7, 6.84, 35.56], [3.93, 0.31, 34.53], [3.04, 1.84, 34.47], [2.26, 0.35, 33.9], [4.77, 1.77, 34.03], [-0.79, 6.86, 33.02], [5.01, 0.28, 33.1], [7.87, 0.17, 32.97], [2.09, 1.88, 33.01], [4.94, 1.86, 32.28], [2.32, 0.37, 32.14], [4.06, 0.42, 31.62], [3.26, 1.98, 31.65], [-0.6, 3.18, 46.38], [-1.39, 4.56, 46.32], [6.25, 3.09, 45.93], [4.67, 2.18, 45.93], [-1.05, 2.18, 45.08], [0.49, 3.07, 45.08], [3.36, 3.04, 44.99], [-2.46, 4.65, 45.0], [4.59, 2.07, 44.14], [6.38, 3.11, 44.14], [-0.51, 3.03, 43.66], [-1.4, 4.57, 43.56], [5.25, 3.01, 42.54], [4.35, 4.56, 42.43], [3.56, 3.01, 41.95], [-2.53, 4.47, 41.96], [4.79, 2.06, 41.11], [6.3, 2.93, 41.11], [0.57, 2.91, 41.02], [-0.94, 2.04, 41.02], [-2.5, 4.44, 40.18], [3.58, 2.99, 40.18], [5.31, 2.91, 39.68], [4.42, 4.44, 39.58], [-1.88, 5.42, 38.54], [5.84, 1.98, 38.43], [0.74, 2.92, 37.93], [-1.04, 1.9, 37.93], [-2.33, 4.46, 37.09], [3.48, 2.84, 37.09], [6.37, 2.82, 37.0], [4.85, 1.95, 37.0], [-1.02, 1.87, 36.16], [0.77, 2.9, 36.16], [-1.81, 5.3, 35.68], [5.9, 1.87, 35.58], [-0.35, 2.79, 34.55], [-1.26, 4.35, 34.46], [6.58, 2.81, 34.01], [0.43, 4.27, 33.97], [-0.82, 1.82, 33.11], [0.68, 2.71, 33.09], [3.62, 2.72, 33.15], [-2.27, 4.29, 33.07], [0.51, 4.25, 32.22], [6.49, 2.72, 32.26], [-0.4, 2.73, 31.69], [-1.25, 4.22, 31.67], [3.7, 5.67, 46.38], [2.91, 7.05, 46.32], [1.94, 5.57, 45.93], [0.36, 4.66, 45.93], [3.26, 4.67, 45.08], [4.8, 5.56, 45.08], [-0.94, 5.53, 44.99], [1.84, 7.13, 45.0], [0.28, 4.56, 44.14], [2.07, 5.59, 44.14], [3.79, 5.52, 43.66], [2.91, 7.05, 43.56], [0.94, 5.5, 42.54], [0.05, 7.04, 42.43], [-0.74, 5.5, 41.95], [1.78, 6.96, 41.96], [0.48, 4.55, 41.11], [1.99, 5.42, 41.11], [4.88, 5.39, 41.02], [3.37, 4.53, 41.02], [1.8, 6.93, 40.18], [-0.72, 5.47, 40.18], [1.0, 5.39, 39.68], [0.12, 6.92, 39.58], [6.73, 0.45, 38.54], [1.54, 4.46, 38.43], [5.05, 5.41, 37.93], [3.26, 4.38, 37.93], [1.97, 6.95, 37.09], [-0.83, 5.33, 37.09], [2.06, 5.3, 37.0], [0.55, 4.44, 37.0], [3.29, 4.35, 36.16], [5.07, 5.38, 36.16], [6.81, 0.33, 35.68], [1.6, 4.36, 35.58], [3.93, 5.3, 34.56], [3.05, 6.84, 34.43], [2.23, 5.32, 34.01], [-3.84, 6.73, 33.91], [3.44, 4.34, 33.18], [4.95, 5.16, 33.08], [-0.77, 5.21, 33.02], [2.03, 6.78, 33.04], [-3.83, 6.64, 32.14], [2.14, 5.19, 32.26], [3.84, 5.08, 31.67], [3.05, 6.63, 31.59]], "relaxed_positions_A": [[0.0, 7.45, 7.38], [2.04, 6.27, 8.88], [4.3, 2.35, 8.89], [-2.03, 6.27, 8.89], [-0.0, 2.48, 8.41], [0.0, 0.14, 9.58], [-2.02, 3.65, 9.58], [0.01, 7.45, 10.23], [2.02, 3.65, 9.58], [4.31, 7.45, 12.28], [6.46, 3.73, 12.28], [4.3, 0.0, 12.71], [2.16, 3.73, 12.28], [2.15, 1.24, 13.24], [0.0, 4.97, 13.24], [6.46, 1.24, 13.24], [4.3, 4.97, 13.24], [2.15, 1.24, 15.88], [0.0, 4.97, 15.88], [6.46, 1.24, 15.88], [4.3, 4.97, 15.88], [4.3, 2.49, 16.76], [2.15, 6.21, 16.76], [0.0, 2.49, 16.76], [-2.15, 6.21, 16.76], [4.3, 2.49, 19.39], [2.15, 6.21, 19.39], [0.0, 2.49, 19.39], [-2.15, 6.21, 19.39], [-2.15, 3.73, 20.27], [4.3, 7.46, 20.27], [2.15, 3.73, 20.27], [0.0, 7.46, 20.27], [-2.15, 3.73, 22.91], [4.3, 7.46, 22.91], [2.15, 3.73, 22.91], [0.0, 7.46, 22.91], [0.0, 4.97, 23.79], [2.15, 1.24, 23.79], [4.3, 4.97, 23.79], [6.46, 1.24, 23.79], [0.11, 5.04, 26.5], [2.37, 1.32, 26.47], [4.35, 4.91, 26.38], [6.4, 1.38, 26.4], [2.37, 6.37, 27.17], [4.44, 2.61, 27.8], [-2.16, 6.24, 27.21], [0.08, 2.45, 27.07], [0.2, 7.29, 29.74], [3.35, 3.47, 30.22], [2.61, 7.38, 29.77], [-0.11, 1.92, 29.78], [-2.23, 4.17, 29.57], [-2.79, 7.22, 29.93], [0.91, 4.66, 29.82], [3.67, 0.65, 46.48], [2.88, 2.03, 46.41], [1.91, 0.56, 46.02], [-3.98, 7.1, 46.02], [-1.08, 7.1, 45.17], [4.76, 0.54, 45.17], [7.64, 0.51, 45.09], [1.81, 2.12, 45.09], [-4.06, 7.0, 44.23], [2.04, 0.58, 44.23], [3.76, 0.5, 43.75], [2.87, 2.04, 43.65], [0.91, 0.48, 42.64], [0.01, 2.03, 42.52], [7.83, 0.48, 42.05], [1.74, 1.94, 42.05], [-3.85, 6.99, 41.2], [1.96, 0.4, 41.2], [4.85, 0.38, 41.12], [-0.97, 6.96, 41.12], [1.77, 1.91, 40.27], [7.85, 0.46, 40.27], [0.97, 0.38, 39.78], [0.08, 1.91, 39.67], [2.39, 2.89, 38.63], [-2.8, 6.9, 38.52], [5.01, 0.39, 38.02], [-1.07, 6.82, 38.03], [1.94, 1.93, 37.18], [7.75, 0.31, 37.18], [2.03, 0.29, 37.09], [-3.79, 6.87, 37.09], [-1.05, 6.79, 36.25], [5.04, 0.37, 36.25], [2.45, 2.77, 35.76], [-2.73, 6.78, 35.65], [3.88, 0.27, 34.59], [2.99, 1.81, 34.54], [2.21, 0.3, 33.97], [4.72, 1.72, 34.08], [-0.86, 6.82, 33.09], [4.95, 0.23, 33.15], [7.84, 0.16, 33.04], [2.03, 1.84, 33.07], [4.87, 1.81, 32.31], [2.24, 0.31, 32.21], [3.99, 0.36, 31.68], [3.18, 1.92, 31.69], [-0.63, 3.14, 46.48], [-1.43, 4.51, 46.41], [6.22, 3.04, 46.02], [4.63, 2.13, 46.02], [-1.08, 2.13, 45.17], [0.46, 3.02, 45.17], [3.33, 2.99, 45.09], [-2.49, 4.6, 45.09], [4.55, 2.03, 44.23], [6.35, 3.06, 44.23], [-0.55, 2.99, 43.75], [-1.43, 4.52, 43.65], [5.21, 2.96, 42.64], [4.32, 4.51, 42.52], [3.53, 2.97, 42.05], [-2.56, 4.43, 42.05], [4.75, 2.02, 41.2], [6.26, 2.89, 41.2], [0.54, 2.86, 41.12], [-0.97, 1.99, 41.12], [-2.54, 4.4, 40.27], [3.55, 2.94, 40.27], [5.28, 2.86, 39.78], [4.39, 4.39, 39.67], [-1.91, 5.37, 38.63], [5.81, 1.93, 38.52], [0.71, 2.88, 38.02], [-1.07, 1.85, 38.03], [-2.37, 4.41, 37.18], [3.45, 2.8, 37.18], [6.33, 2.77, 37.09], [4.82, 1.9, 37.09], [-1.05, 1.82, 36.25], [0.73, 2.85, 36.25], [-1.85, 5.26, 35.76], [5.88, 1.82, 35.65], [-0.4, 2.77, 34.6], [-1.3, 4.32, 34.52], [6.55, 2.77, 34.05], [0.4, 4.23, 34.02], [-0.86, 1.8, 33.14], [0.64, 2.7, 33.13], [3.56, 2.68, 33.19], [-2.3, 4.26, 33.11], [0.46, 4.24, 32.27], [6.45, 2.7, 32.28], [-0.43, 2.72, 31.73], [-1.29, 4.21, 31.69], [3.67, 5.62, 46.48], [2.88, 7.0, 46.41], [1.91, 5.53, 46.02], [0.33, 4.61, 46.02], [3.23, 4.62, 45.17], [4.76, 5.51, 45.17], [-0.97, 5.48, 45.09], [1.81, 7.09, 45.09], [0.25, 4.51, 44.23], [2.04, 5.55, 44.23], [3.76, 5.47, 43.75], [2.87, 7.01, 43.65], [0.91, 5.45, 42.64], [0.01, 7.0, 42.52], [-0.78, 5.45, 42.05], [1.74, 6.91, 42.05], [0.45, 4.5, 41.2], [1.96, 5.37, 41.2], [4.85, 5.35, 41.12], [3.33, 4.48, 41.12], [1.77, 6.88, 40.27], [-0.75, 5.43, 40.27], [0.97, 5.35, 39.78], [0.08, 6.88, 39.67], [6.7, 0.4, 38.63], [1.51, 4.41, 38.52], [5.01, 5.36, 38.02], [3.23, 4.34, 38.03], [1.94, 6.9, 37.18], [-0.86, 5.28, 37.18], [2.03, 5.26, 37.09], [0.52, 4.39, 37.09], [3.26, 4.31, 36.25], [5.04, 5.34, 36.25], [6.77, 0.29, 35.76], [1.57, 4.31, 35.65], [3.9, 5.27, 34.62], [3.02, 6.81, 34.51], [2.21, 5.28, 34.07], [-3.88, 6.7, 33.98], [3.41, 4.31, 33.23], [4.92, 5.14, 33.13], [-0.81, 5.17, 33.07], [2.0, 6.76, 33.09], [-3.85, 6.64, 32.21], [2.11, 5.17, 32.32], [3.82, 5.06, 31.73], [3.03, 6.61, 31.65]], "largest_force_eV_per_A": 0.057}, "notes_on_the_results": {"warnings": ["The slab of InAs carries a field, by which its levels are put 0.36 eV lower at the interface than in its middle. The values are less sure for that.", "InAs's bare levels, and so the dipole, are those of its partly filled plane, and may be far from a real surface's. So may the line-up, where the crystals hardly bond.", "r²SCAN all but closes InAs's gap, so its edges are less sure.", "Alone, the slab of B has states deep in its gap, as a face that isn't fully reconstructed does. Its bare levels, the dipole and the work may therefore be far from a real surface's, and so may the line-up where the crystals hardly bond.", "In r²SCAN's narrower gaps the two crystals' bands overlap, so charge that passes between them may make the offsets too small.", "The joined cell has rearranged, moving an atom of As in InAs by 4.0 Å, and another search could end elsewhere."]}, "run_times": ["structure search with the learned potential PET-MAD and D3 (200 atoms): 1,059 s on 16 vCPUs (AMD EPYC).", "r²SCAN+rVV10 potentials and edges of a bulk crystal in our DFT code, 2 runs (2 to 12 atoms): 4 s each on 16 vCPUs (AMD EPYC).", "HSE06 band edges of a bulk crystal in our DFT code, 2 runs (2 to 12 atoms): 6 to 7 s each on 16 vCPUs (AMD EPYC, Intel Xeon).", "r²SCAN+rVV10 relaxation of a slab in our DFT code, 5 runs (56 to 200 atoms): 65 to 1,182 s each on 16 vCPUs (AMD EPYC).", "r²SCAN+rVV10 single point of a slab in our DFT code, 5 runs (56 to 200 atoms): 53 to 787 s each on 16 vCPUs (AMD EPYC)."]}